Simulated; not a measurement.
{"series": "Diffusion of H along grain boundaries of Ta (bcc)", "what_changes": "the boundary", "about": "These values are gathered from the members' own records, and the series may have further members that aren't given here. A pair of members is compared in the methods that have both. The methods disagree on it if two put it in opposite orders, each by more than any stated margin, and it's otherwise too close to tell if one is within that margin. Signs are counted likewise. A percentage is null where the mean size is within the margin. Agreement between methods doesn't show that they're right.", "quantities": [{"quantity": "activation energy in the easiest direction, in eV", "methods_and_checks": ["r²SCAN forms and saddles in the DFT code, from a learned potential's search, with the other methods as single points on those structures, scaled to their own lattices. They're at 0 K, with one defect in a small periodic cell. Each activation energy counts from the lowest state in its own cell, so a boundary that binds the mover can have a higher one than the crystal and still carry more. H, B, C, N and O were made to travel only as interstitials. This sort missed its lab check, of activation energies in metals. Differences between guests in one metal were off by 0.41 eV, or 148% of their measured size. Differences between metals' self-diffusion were off by 0.50 eV, or 54% of their measured size. Most guests' measurements are of the triple product, which includes segregation, and were compared with the route's top over the guest in the perfect crystal. The median of three of our higher-energy boundaries stood for a polycrystal. Each was taken in its easiest direction, though a real polycrystal needs the harder ones too."], "members": [{"member": "Σ3 (112)[1-10] symmetric tilt boundary", "r²SCAN": 0.2, "PBEsol": 0.19, "RPBE": 0.19}, {"member": "Σ3 (111)[1-10] symmetric tilt boundary", "r²SCAN": 0.35, "PBEsol": 0.4, "RPBE": 0.33}, {"member": "Σ5 (310)[001] symmetric tilt boundary", "r²SCAN": 0.28, "PBEsol": 0.27, "RPBE": 0.26}], "agreement": {"margin": 0.05, "all methods": {"on_each_member's_sign": {"agree": 3, "disagree": 0}, "on_each_pair's_order": {"agree": 3, "disagree": 0}}, "PBEsol against r²SCAN": {"on_each_member's_sign": {"agree": 3, "disagree": 0}, "on_each_pair's_order": {"agree": 3, "disagree": 0}, "mean_difference": 0.01, "mean_absolute_difference_as_percent_of_the_mean_size": 8.4, "mean_absolute_difference_in_changes_between_members_as_percent_of_their_mean_size": 40.0}, "RPBE against r²SCAN": {"on_each_member's_sign": {"agree": 3, "disagree": 0}, "on_each_pair's_order": {"agree": 3, "disagree": 0}, "mean_difference": -0.0167, "mean_absolute_difference_as_percent_of_the_mean_size": 6.0, "mean_absolute_difference_in_changes_between_members_as_percent_of_their_mean_size": 6.7}}}, {"quantity": "segregation energy of the lowest state, in eV (negative where it's bound)", "methods_and_checks": ["r²SCAN forms and saddles in the DFT code, from a learned potential's search, with the other methods as single points on those structures, scaled to their own lattices. They're at 0 K, with one defect in a small periodic cell. Each activation energy counts from the lowest state in its own cell, so a boundary that binds the mover can have a higher one than the crystal and still carry more. H, B, C, N and O were made to travel only as interstitials. This sort missed its lab check, of activation energies in metals. Differences between guests in one metal were off by 0.41 eV, or 148% of their measured size. Differences between metals' self-diffusion were off by 0.50 eV, or 54% of their measured size. Most guests' measurements are of the triple product, which includes segregation, and were compared with the route's top over the guest in the perfect crystal. The median of three of our higher-energy boundaries stood for a polycrystal. Each was taken in its easiest direction, though a real polycrystal needs the harder ones too."], "members": [{"member": "Σ3 (112)[1-10] symmetric tilt boundary", "r²SCAN": 0.02, "PBEsol": 0.02, "RPBE": 0.02}, {"member": "Σ3 (111)[1-10] symmetric tilt boundary", "r²SCAN": -0.05, "PBEsol": -0.11, "RPBE": -0.05}, {"member": "Σ5 (310)[001] symmetric tilt boundary", "r²SCAN": -0.15, "PBEsol": -0.19, "RPBE": -0.16}], "agreement": {"margin": 0.05, "all methods": {"on_each_member's_sign": {"agree": 1, "disagree": 0, "too_close_to_tell": 2}, "on_each_pair's_order": {"agree": 3, "disagree": 0}}, "PBEsol against r²SCAN": {"on_each_member's_sign": {"agree": 1, "disagree": 0, "too_close_to_tell": 2}, "on_each_pair's_order": {"agree": 3, "disagree": 0}, "mean_difference": -0.0333, "mean_absolute_difference_as_percent_of_the_mean_size": 45.5, "mean_absolute_difference_in_changes_between_members_as_percent_of_their_mean_size": 35.3}, "RPBE against r²SCAN": {"on_each_member's_sign": {"agree": 1, "disagree": 0, "too_close_to_tell": 2}, "on_each_pair's_order": {"agree": 3, "disagree": 0}, "mean_difference": -0.00333, "mean_absolute_difference_as_percent_of_the_mean_size": 4.5, "mean_absolute_difference_in_changes_between_members_as_percent_of_their_mean_size": 5.9}}}, {"quantity": "activation energy in the easiest direction less the perfect crystal's, in eV", "methods_and_checks": ["r²SCAN forms and saddles in the DFT code, from a learned potential's search, with the other methods as single points on those structures, scaled to their own lattices. They're at 0 K, with one defect in a small periodic cell. Each activation energy counts from the lowest state in its own cell, so a boundary that binds the mover can have a higher one than the crystal and still carry more. H, B, C, N and O were made to travel only as interstitials. This sort missed its lab check, of activation energies in metals. Differences between guests in one metal were off by 0.41 eV, or 148% of their measured size. Differences between metals' self-diffusion were off by 0.50 eV, or 54% of their measured size. Most guests' measurements are of the triple product, which includes segregation, and were compared with the route's top over the guest in the perfect crystal. The median of three of our higher-energy boundaries stood for a polycrystal. Each was taken in its easiest direction, though a real polycrystal needs the harder ones too."], "members": [{"member": "Σ3 (112)[1-10] symmetric tilt boundary", "r²SCAN": 0.01, "PBEsol": 0.01, "RPBE": 0.01}, {"member": "Σ3 (111)[1-10] symmetric tilt boundary", "r²SCAN": 0.16, "PBEsol": 0.21, "RPBE": 0.15}, {"member": "Σ5 (310)[001] symmetric tilt boundary", "r²SCAN": 0.09, "PBEsol": 0.08, "RPBE": 0.08}], "agreement": {"margin": 0.05, "all methods": {"on_each_member's_sign": {"agree": 2, "disagree": 0, "too_close_to_tell": 1}, "on_each_pair's_order": {"agree": 3, "disagree": 0}}, "PBEsol against r²SCAN": {"on_each_member's_sign": {"agree": 2, "disagree": 0, "too_close_to_tell": 1}, "on_each_pair's_order": {"agree": 3, "disagree": 0}, "mean_difference": 0.0133, "mean_absolute_difference_as_percent_of_the_mean_size": 23.1, "mean_absolute_difference_in_changes_between_members_as_percent_of_their_mean_size": 40.0}, "RPBE against r²SCAN": {"on_each_member's_sign": {"agree": 2, "disagree": 0, "too_close_to_tell": 1}, "on_each_pair's_order": {"agree": 3, "disagree": 0}, "mean_difference": -0.00667, "mean_absolute_difference_as_percent_of_the_mean_size": 7.7, "mean_absolute_difference_in_changes_between_members_as_percent_of_their_mean_size": 6.7}}}, {"quantity": "activation energy of that mover's dilute flux in the easiest direction less the perfect crystal's, in eV (with the segregation energy counted)", "methods_and_checks": ["r²SCAN forms and saddles in the DFT code, from a learned potential's search, with the other methods as single points on those structures, scaled to their own lattices. They're at 0 K, with one defect in a small periodic cell. Each activation energy counts from the lowest state in its own cell, so a boundary that binds the mover can have a higher one than the crystal and still carry more. H, B, C, N and O were made to travel only as interstitials. This sort missed its lab check, of activation energies in metals. Differences between guests in one metal were off by 0.41 eV, or 148% of their measured size. Differences between metals' self-diffusion were off by 0.50 eV, or 54% of their measured size. Most guests' measurements are of the triple product, which includes segregation, and were compared with the route's top over the guest in the perfect crystal. The median of three of our higher-energy boundaries stood for a polycrystal. Each was taken in its easiest direction, though a real polycrystal needs the harder ones too."], "members": [{"member": "Σ3 (112)[1-10] symmetric tilt boundary", "r²SCAN": 0.03, "PBEsol": 0.02, "RPBE": 0.02}, {"member": "Σ3 (111)[1-10] symmetric tilt boundary", "r²SCAN": 0.11, "PBEsol": 0.1, "RPBE": 0.1}, {"member": "Σ5 (310)[001] symmetric tilt boundary", "r²SCAN": -0.06, "PBEsol": -0.11, "RPBE": -0.08}], "agreement": {"margin": 0.05, "all methods": {"on_each_member's_sign": {"agree": 2, "disagree": 0, "too_close_to_tell": 1}, "on_each_pair's_order": {"agree": 3, "disagree": 0}}, "PBEsol against r²SCAN": {"on_each_member's_sign": {"agree": 2, "disagree": 0, "too_close_to_tell": 1}, "on_each_pair's_order": {"agree": 3, "disagree": 0}, "mean_difference": -0.0233, "mean_absolute_difference_as_percent_of_the_mean_size": 35.0, "mean_absolute_difference_in_changes_between_members_as_percent_of_their_mean_size": 23.5}, "RPBE against r²SCAN": {"on_each_member's_sign": {"agree": 2, "disagree": 0, "too_close_to_tell": 1}, "on_each_pair's_order": {"agree": 3, "disagree": 0}, "mean_difference": -0.0133, "mean_absolute_difference_as_percent_of_the_mean_size": 20.0, "mean_absolute_difference_in_changes_between_members_as_percent_of_their_mean_size": 5.9}}}]}